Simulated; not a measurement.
{"material": "amorphous Ge₃₉Si₁₅Se₄₆", "family": "chalcogenide glasses", "design": {"Ge": 39, "As": 0, "Sb": 0, "Si": 15, "Ga": 0, "chalcogens": {"Se": 100}}, "nominal_atomic_percent": {"Ge": 39, "Si": 15, "Se": 46.0}, "method": "One small cell of this glass, which a learned potential quenched from the melt. r²SCAN-D3 in the DFT code relaxed the atoms without spin, in a cell whose volume the potential had set, and HSE06 was run on the result. A gap lies between a cell's highest filled and lowest empty levels at Γ. The gap without tail states leaves about four orbitals per hundred atoms out of each band. The formation energy is from the elements' crystals, with no correction. The quench is many orders of magnitude faster than any real melt's, and the glass has no hydrogen or pores, so a deposited film may be denser or lighter. This composition may crystallise or unmix when it is really melted. In tests r²SCAN-D3 lowered the potential's resting cells by 20 to 75 meV/atom, so the potential's structures are approximate.", "check_against_measurements": "None of these values has been checked against measurements.", "atoms_in_the_cell": {"Ge": 32, "Se": 37, "Si": 12}, "shows_crystalline_order": false, "formation_energy_ev_per_atom": -0.112, "r2scan_gap_ev": 0.717, "r2scan_gap_without_tail_states_ev": 1.463, "hse06_gap_ev": 1.054, "hse06_gap_without_tail_states_ev": 1.843, "relaxation": {"converged": true, "steps": 12, "energy_change_ev": -1.641, "largest_force_left_ev_per_angstrom": 0.043}, "structure_from_the_learned_potential": {"cubic_cell_side_angstrom": 13.023, "positions_angstrom": {"Ge": [[12.922, 12.594, 5.921], [8.156, 9.918, 7.296], [7.214, 2.875, 11.678], [6.478, 0.96, 5.44], [8.746, 3.021, 8.286], [4.802, 3.017, 6.699], [7.554, 7.096, 11.175], [8.952, 12.54, 0.143], [9.818, 12.572, 10.673], [9.064, 8.774, 12.56], [5.612, 1.173, 2.206], [5.102, 9.202, 0.799], [10.285, 4.996, 8.086], [9.464, 10.297, 5.099], [4.246, 8.021, 3.099], [11.959, 5.95, 3.733], [11.97, 10.315, 7.928], [6.546, 11.705, 10.692], [2.734, 5.045, 10.904], [11.345, 8.261, 2.689], [1.266, 4.565, 4.009], [10.553, 12.266, 2.11], [1.649, 10.582, 2.526], [12.477, 10.908, 12.344], [11.893, 5.211, 6.169], [8.01, 5.104, 12.664], [3.313, 4.804, 5.535], [12.253, 10.47, 1.822], [3.033, 11.878, 9.925], [5.262, 7.573, 11.99], [4.023, 12.869, 0.59], [7.047, 6.496, 8.645]], "Se": [[2.186, 8.886, 4.12], [11.918, 0.144, 11.787], [6.489, 4.034, 8.529], [10.675, 9.83, 11.004], [11.021, 12.901, 8.001], [11.877, 10.26, 5.32], [1.456, 8.432, 10.965], [6.597, 12.165, 3.547], [11.134, 7.182, 0.391], [4.286, 3.81, 12.274], [12.898, 3.067, 9.449], [9.13, 1.396, 4.954], [1.175, 11.242, 7.571], [2.082, 3.038, 2.362], [2.185, 12.592, 3.843], [3.413, 7.665, 8.1], [11.37, 3.337, 12.96], [7.03, 10.823, 0.099], [11.906, 1.137, 2.835], [10.825, 5.969, 10.281], [9.057, 8.712, 3.333], [0.232, 6.934, 7.103], [3.071, 6.318, 1.754], [8.957, 6.836, 7.243], [7.213, 12.605, 7.483], [4.838, 10.194, 9.786], [0.195, 3.254, 5.776], [6.044, 9.503, 6.138], [5.206, 6.279, 5.03], [1.692, 0.55, 0.22], [10.029, 4.701, 3.006], [0.926, 5.349, 12.373], [9.325, 2.26, 10.479], [4.742, 0.372, 11.347], [7.733, 1.546, 0.791], [3.221, 2.148, 8.338], [6.679, 5.35, 1.656]], "Si": [[8.915, 12.318, 3.908], [1.802, 10.577, 11.716], [1.955, 3.942, 8.943], [4.823, 5.717, 0.419], [12.27, 4.454, 11.16], [3.418, 7.313, 10.496], [9.1, 0.855, 7.225], [1.116, 0.974, 2.393], [3.17, 10.596, 0.617], [5.49, 7.498, 7.017], [2.149, 5.767, 7.391], [10.17, 5.102, 0.764]]}}, "structure_relaxed_by_dft": {"cubic_cell_side_angstrom": 13.023, "positions_angstrom": {"Ge": [[12.805, 12.598, 5.698], [8.116, 10.051, 7.508], [7.23, 2.773, 11.57], [6.088, 0.584, 5.015], [8.772, 2.966, 8.38], [4.552, 3.152, 6.113], [7.699, 7.133, 11.44], [9.052, 12.471, 0.037], [9.731, 12.394, 10.546], [9.132, 8.899, 12.708], [5.85, 1.011, 2.138], [5.037, 9.274, 0.793], [10.286, 4.95, 8.062], [9.323, 10.261, 5.206], [4.718, 8.122, 3.133], [11.863, 6.072, 3.863], [11.749, 10.506, 7.809], [6.395, 11.758, 10.66], [2.833, 5.088, 10.975], [11.196, 8.228, 2.65], [1.098, 4.773, 3.934], [10.562, 12.171, 2.065], [1.724, 10.579, 2.445], [12.477, 10.771, 12.274], [11.926, 5.374, 6.282], [8.046, 4.965, 12.704], [2.996, 4.973, 5.505], [12.263, 10.352, 1.767], [3.0, 12.06, 9.75], [5.373, 7.558, 12.121], [4.013, 12.926, 0.558], [7.272, 6.487, 9.017]], "Se": [[2.691, 9.242, 4.114], [11.758, 0.016, 11.872], [6.706, 4.108, 8.889], [10.755, 9.669, 10.931], [10.871, 0.168, 7.646], [11.752, 10.225, 5.274], [1.509, 8.394, 11.11], [6.649, 11.773, 3.185], [11.239, 7.058, 0.498], [4.366, 3.879, 12.348], [0.135, 2.826, 9.571], [8.601, 1.379, 4.731], [0.939, 11.428, 7.547], [1.846, 3.238, 2.3], [2.008, 12.695, 3.689], [3.455, 7.58, 8.251], [11.431, 3.244, 13.022], [6.962, 10.705, 12.932], [11.691, 1.215, 2.695], [10.966, 5.806, 10.201], [8.929, 8.639, 3.41], [0.217, 7.136, 7.242], [3.214, 6.546, 1.878], [8.982, 6.821, 7.379], [7.058, 12.531, 7.401], [4.728, 10.233, 9.75], [0.265, 3.474, 5.845], [6.14, 9.178, 6.261], [5.411, 5.754, 5.632], [1.749, 0.827, 0.168], [10.107, 4.659, 3.077], [0.947, 5.306, 12.358], [9.508, 2.177, 10.494], [4.592, 0.456, 11.307], [7.975, 1.538, 0.867], [3.565, 2.455, 8.247], [6.749, 5.296, 1.728]], "Si": [[8.855, 12.168, 3.813], [1.822, 10.662, 11.516], [2.067, 3.97, 9.026], [4.868, 5.746, 0.54], [12.364, 4.259, 11.184], [3.506, 7.397, 10.676], [8.84, 0.889, 7.029], [0.939, 1.141, 2.275], [3.135, 10.7, 0.459], [5.64, 7.269, 7.351], [2.038, 5.804, 7.512], [10.196, 5.011, 0.801]]}}, "run_times": ["a learned potential's quench at 0.5 K/ps in LAMMPS, 4 melts to a run, 4 runs (400 atoms): 6,119 to 7,735 s each on 4 vCPUs (AMD EPYC).", "a learned potential's quench of 6 small cells in LAMMPS (80 atoms): 310 s on 4 vCPUs (AMD EPYC).", "r²SCAN-D3 relaxation, 6 runs (79 to 81 atoms): 76 to 370 s each on 16 vCPUs (AMD EPYC, Intel Xeon).", "r²SCAN-D3 single point, 6 runs (79 to 81 atoms): 8 to 23 s each on 16 vCPUs (AMD EPYC, Intel Xeon).", "HSE06 single point, 6 runs (79 to 81 atoms): 19 to 39 s each on 16 vCPUs (AMD EPYC, Intel Xeon)."]}